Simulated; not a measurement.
{"formula": "Rb6AlAs3", "space_group": "P2_1/m", "property": "effective masses", "method": {"name": "r²SCAN+rVV10 without spin–orbit coupling or phonons, as the bare bands' conductivity masses, averaged over each edge's carriers at 300 K", "program": "The DFT code and BoltzTraP2 26.3.1", "known_error": "In our tests against HSE06 with spin–orbit coupling, r²SCAN's mean masses were 8% off for the electrons of 12 semiconductors and 13% off for the holes of nine, which were mostly too light."}, "notes": ["A carrier's mass is the harmonic mean over directions.", "The distance to the next band is the least at one k-point, among the states within 0.1 eV of the edge.", "Coordinates of k are in the reciprocal axes of the conventional cell."], "caution": "The crystal's structure or ground state is in some doubt; see the notes after the results.", "structure": {"cell": {"a": 9.967, "b": 5.947, "c": 11.619, "beta": 100.82}, "sites": [["Rb", "2e", 0.0394, 0.25, 0.0739], ["Rb", "2e", 0.0542, 0.25, 0.4555], ["Rb", "2e", 0.3667, 0.25, 0.9809], ["Rb", "2e", 0.3859, 0.25, 0.3277], ["Rb", "2e", 0.4039, 0.25, 0.633], ["Rb", "2e", 0.7538, 0.25, 0.2201], ["Al", "2e", 0.8249, 0.25, 0.7206], ["As", "2e", 0.0702, 0.25, 0.7705], ["As", "2e", 0.6844, 0.25, 0.8745], ["As", "2e", 0.713, 0.25, 0.5171]], "relaxed_in": "r²SCAN+rVV10", "starting_structure": "a guess, made by putting other elements into another crystal's structure, and relaxing or resizing it with learned potentials"}, "values": {"electron_mass_mₑ": 0.24, "electron_masses_by_direction_mₑ": {"normal to the bc plane": 0.19, "along c": 0.22, "along b": 0.35}, "electron_density_of_states_mass_mₑ": 0.23, "effective_density_of_conduction_states_at_300_K_per_cm3": 2.8e+18, "conduction_bottom_at": "Γ", "distance_to_the_next_conduction_band_eV": 0.92, "hole_mass_mₑ": 1.8, "hole_masses_by_direction_mₑ": {"at 7° from the normal to the ab plane": 1.2, "along b": 2.3, "at 7° from a": 2.7}, "hole_density_of_states_mass_mₑ": 1.7, "effective_density_of_valence_states_at_300_K_per_cm3": 5.8e+19, "valence_top_at": "zone-boundary point k = (0.5, 0, 0)", "distance_to_the_next_valence_band_eV": 0.14}, "ground_state": {"method": "r²SCAN+rVV10", "program": "dft", "energy_above_hull_meV_per_atom": 0, "magnetic_order": "none"}, "notes_on_the_results": {"notes": ["The remaining notes are on the crystal's structure and ground state.", "At its size, the gap in r²SCAN+rVV10 is typically 20 to 40% too narrow, by our tests, and can be under half the real one."]}, "run_times": {"this_property": ["r²SCAN+rVV10 single point with band energies, 6 runs (20 atoms, 36 k-points): from 18 s (bands at 28 k-points) to 66 s (bands at 320 k-points) on 16 vCPUs (Intel Xeon), summing to 4.7 min.", "BoltzTraP2, band interpolation and Boltzmann transport (20 atoms, 7 bands, 493 irreducible k-points): 10 s on 4 vCPUs (AMD EPYC).", "Together these used 76 vCPU-minutes."]}}